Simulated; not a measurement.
{"reaction": "Al(C2H5)3 + CH3 → Al(CH3CH)(C2H5)2 + CH4", "what": "Abstraction in the gas: CH3 takes H from C.", "about": "One reaction of two uncharged molecules in the gas. The first is a precursor for atomic layer or chemical vapour deposition, a fragment of one or the product of its earlier exchanges, and the other a co-reactant, etchant, by-product or radical that it may meet. Such reactions run where doses overlap, and are only analogues of those on a surface. The reaction was listed by rule, so the same pair may react faster in another way, and its molecules may never have been made. Each is taken as a monomer, though some, such as BH3 and many of Al's, dimerise. Formulas show which atoms are joined, and no multiple bonds.", "method": {"program": "PySCF 2.15.1, in Gaussian basis sets with density fitting. Elements beyond Kr have scalar-relativistic core potentials, and lighter ones no relativity.", "search": "The learned potential OrbMol-v2 searched each molecule's shapes, conformers and spins. It sought the path from random guesses with the bonds half made, and by drawing the free molecules together, and followed each saddle down on both sides. Isomers of one complex are taken to interconvert freely.", "structures": "The lowest few forms of each molecule and the lowest path's saddles were relaxed in ωB97X-D3(BJ), in def2-TZVP with def2-SVP on C and H. So were that path's intermediates, and the reactants' complex and the deepest one where the potential binds them by over 34 kJ/mol, in one whole spin. That functional also gave the harmonic vibrations (by finite differences), the dipoles, the Mayer bond orders and the Hirshfeld charges, whose free atoms are spherical, spin-restricted Hartree–Fock ones.", "energies": "Single points on those structures in def2-TZVPD, with no counterpoise correction. ωB97M-V is the main method, and each molecule has the spin that is lowest in it. Open shells are unrestricted, and so is a singlet saddle, pair's complex or molecule with a partly filled d shell, where ωB97X-D3(BJ) finds that lower. Those states were tested for stability only in that functional, from which the others start. The d⁰ molecules of Cr, Ru and Os were tested too, unless a doubt says otherwise, but are taken as open shells only where all four functionals prefer that by 8 kJ/mol or more, since exact exchange favours it. Other singlet molecules are restricted and untested. r²SCAN has no exact exchange, and usually puts barriers too low. Spin–orbit coupling is left out, but for the levels of free O, OH and halogen atoms, which are from separate first-order PBE0 runs in our DFT code.", "CCSD(T)": "On restricted Hartree–Fock orbitals with a frozen core, in def2-TZVPP, plus MP2's change on going to def2-QZVPP. It isn't extrapolated to a complete basis. Transition metals' outer s and p shells, and the d shells of Ga to Br and In to I, are correlated in these valence bases with no counterpoise correction, which overbinds their saddles and complexes (by up to 26 kJ/mol, or 39%, in a few tests in MP2).", "thermal_terms": "Ideal gases at 1 bar, of rigid rotors with unscaled harmonic vibrations, each in one conformer. The entropy of modes under about 100 cm⁻¹ is damped by Grimme's formula. All the methods share these terms.", "rates": "Transition-state theory from the free reactants over each saddle, with Eckart's tunnelling. That is in series with their meeting, as hard spheres 5 Å across, and with the products' parting, by detailed balance with such a meeting (or for a single product, with its falling apart at kT/h). They're forward rates, in the limit of high pressure, with any complex in a steady state. An error of 10 kJ/mol changes one eightfold at 300 °C. The shared entropies' error can be tenfold too, and isn't in the spread."}, "known_errors": ["Against measurements on small molecules, ωB97M-V missed three of our five marks. Its reaction enthalpies are off by 7 kJ/mol on average (8%) in 27 cases with no transition metal, which passed, and by 20 (24%) in 14 with one, which missed. Its 16 rates of abstraction are off threefold on average, which passed. Its 12 other rates are off twentyfold, and their changes between like cases by 106%, which missed. The worst are its only two of transition metals: Ti(NMe2)4 with NH3 is ten million times too slow, for no known reason, and Fe(CO)4 with H2, which changes spin, 20,000 times too fast. Its 20 activation energies are off by 7 kJ/mol (42%), which missed. In that order CCSD(T), which lacks that Ti case, is off by 6%, 16%, elevenfold, eightfold and 21%. Four more cases have no calculated rate. Nearly all the rates are of silanes and germanes, and none is of Mo, W, Ru, Rh or Ir, nor of an exchange between centres, a silylation, an addition to an oxo or a transfer of O.", "In 47 random cases with a rate, most of them small, a separate search from other random starts gave one over ten times higher in 1 (2%), by 300,000 times, and over ten times lower in 2.", "DFT refines only the potential's lowest saddle for a stage, unless that fails. "], "molecules": {"Al(C2H5)3": {"spin": "singlet", "reacting_bonds": ["C–H 1.11 Å, order 0.90"], "charges_e": ["Al +0.57", "C -0.26"], "dipole_D": 0.0, "symmetry_number": 3}, "CH3": {"spin": "doublet", "dipole_D": 0.0, "symmetry_number": 6}, "Al(CH3CH)(C2H5)2": {"spin": "doublet", "charges_e": ["Al +0.53"], "dipole_D": 0.62, "symmetry_number": 1}, "CH4": {"spin": "singlet", "reacting_bonds": ["C–H 1.10 Å, order 1.00"], "dipole_D": 0.0, "symmetry_number": 12}}, "reaction_enthalpy_at_298_K_kJ_mol": {"ωB97M-V": -52.9, "PW6B95-D3(BJ)": -57.8, "PBE0-D3(BJ)": -53.6, "r²SCAN-D4": -53.3, "CCSD(T)": -50.2, "range": "7.6 kJ/mol, 14% of their mean size", "signs": "agree"}, "of_which_zero_point_kJ_mol": 7.0, "reaction_entropy_at_298_K_J_mol_K": 0.8, "ωB97M-V_reaction_free_energy_at_1_bar_kJ_mol": {"100 °C": -53.3, "200 °C": -53.3, "300 °C": -53.2, "400 °C": -53.1}, "paths": [{"whole_spin": "doublet", "tries": 224, "path": "The lowest found. A lower one may exist.", "stages": [{"saddle_between": "the reactants' complex and the products' complex, by descents on the potential, whose saddle is like this one", "imaginary_mode_cm-1": "1484i", "enthalpy_over_the_free_reactants_at_298_K_kJ_mol": {"ωB97M-V": 36.1, "PW6B95-D3(BJ)": 25.0, "PBE0-D3(BJ)": 19.9, "r²SCAN-D4": 19.5, "range": "16.6 kJ/mol, 66% of their mean size", "signs": "agree"}, "of_which_zero_point_kJ_mol": -2.5, "entropy_at_298_K_J_mol_K": -119.8, "parting": ["C–H 1.28 Å, order 0.56"], "forming": ["C–H 1.46 Å, order 0.45"], "charge_on_the_first_reactants_atoms_e": 0.01, "spin_on_them": 0.43, "structure_Å": "Al 0.00 0.00 0.00; C 1.56 0.17 1.18; H 1.22 0.10 2.23; H 2.18 -0.74 1.05; C 2.40 1.43 0.97; H 3.28 1.48 1.63; H 1.81 2.35 1.15; H 2.77 1.50 -0.07; C -0.27 1.33 -1.39; H 0.67 0.97 -2.18; H 0.06 2.35 -1.15; C -1.54 1.33 -2.24; H -2.39 1.76 -1.68; H -1.44 1.91 -3.16; H -1.84 0.30 -2.53; C -1.18 -1.57 0.10; H -2.22 -1.22 0.24; H -1.18 -2.05 -0.89; C -0.81 -2.59 1.19; H -1.49 -3.46 1.20; H 0.21 -2.98 1.05; H -0.84 -2.14 2.19; C 1.65 0.68 -3.21; H 1.32 -0.27 -3.64; H 2.60 0.63 -2.67; H 1.57 1.53 -3.91"}], "lowest_complexes_found": [{"what": "the reactants' complex", "enthalpy_over_the_free_reactants_at_298_K_kJ_mol": {"ωB97M-V": -27.8, "PW6B95-D3(BJ)": -32.6, "PBE0-D3(BJ)": -31.2, "r²SCAN-D4": -32.4, "range": "4.8 kJ/mol, 15% of their mean size", "signs": "agree"}, "entropy_at_298_K_J_mol_K": -127.3, "parting": ["C–H 1.11 Å, order 0.90"], "forming": ["C–H 3.24 Å, order 0.00"], "other_bonds_between_the_two": ["Al–C 2.47 Å, order 0.39"], "charge_on_the_first_reactants_atoms_e": -0.17, "spin_on_them": 0.18}]}], "rates": {"°C": [100, 200, 300, 400], "log10_rate_constant_cm3_per_molecule_and_s": {"ωB97M-V": [-17.1, -16.2, -15.6, -15.0], "PW6B95-D3(BJ)": [-15.6, -15.0, -14.6, -14.2], "PBE0-D3(BJ)": [-14.9, -14.5, -14.1, -13.8], "r²SCAN-D4": [-14.9, -14.4, -14.1, -13.8], "range": [2.2, 1.8, 1.5, 1.2]}, "ωB97M-V_log10_chance_per_collision": [-7.9, -7.1, -6.4, -6.0], "ωB97M-V_limited_at_300_°C_by": "a saddle", "ωB97M-V_tunnelling_factor_at_the_highest_saddle": [4.8, 2.5, 1.9, 1.6]}, "run_times": ["search over shapes, conformers and spins, with the learned potential OrbMol-v2, 4 runs (4 to 22 atoms): 9 to 98 s each on 4 vCPUs (AMD EPYC, Intel Xeon).", "ωB97X-D3(BJ) relaxations and vibrations, and single points in four functionals, in PySCF, 2 runs (21 to 22 atoms): 856 to 1,574 s each on 8 vCPUs (AMD EPYC).", "ωB97X-D3(BJ) relaxations and vibrations, and single points in four functionals, in PySCF, 2 runs (4 to 5 atoms): 15 to 17 s each on 4 vCPUs (AMD EPYC).", "search for a reaction's path, with the learned potential OrbMol-v2, 2 runs (26 atoms): 963 to 1,107 s each on 16 vCPUs (AMD EPYC).", "ωB97X-D3(BJ) saddle search and vibrations, and single points in four functionals, in PySCF (26 atoms): 2,942 s on 8 vCPUs (AMD EPYC).", "ωB97X-D3(BJ) relaxation of a complex, its vibrations, and single points in four functionals, in PySCF (26 atoms): 2,006 s on 8 vCPUs (AMD EPYC).", "CCSD(T) in a triple-zeta basis, and MP2 in that and a quadruple-zeta one, in PySCF, 2 runs (21 to 22 atoms): 1,993 to 14,241 s each on 32 vCPUs (AMD EPYC).", "CCSD(T) in a triple-zeta basis, and MP2 in that and a quadruple-zeta one, in PySCF, 2 runs (4 to 5 atoms): 7 to 11 s each on 4 vCPUs (AMD EPYC)."]}